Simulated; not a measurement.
{"formula": "SrMgPd5P2", "space_group": "P4/mmm", "property": "plasma frequency and Fermi velocity", "method": {"name": "r²SCAN", "program": "The DFT code and BoltzTraP2 26.3.1", "known_error": "In our tests on 28 metals, its plasma frequencies missed the measured ones by 13% in the median and were mostly too high, most of all in the magnets Fe and FeSn, at 1.7 and 2.6 times the measured."}, "notes": ["BoltzTraP2 interpolated the bands from 864 irreducible k-points. The sums over the Fermi surface are at 300 K, without spin–orbit coupling. The plasma frequency is Drude's, unscreened. All electrons are taken to have one mean free path λ, which isn't calculated. Correlations that make electrons heavier are left out."], "structure": {"cell": {"a": 4.172, "c": 8.439}, "sites": [["Sr", "1a", 0, 0, 0], ["Mg", "1b", 0, 0, 0.5], ["Pd", "1d", 0.5, 0.5, 0.5], ["Pd", "4i", 0, 0.5, 0.2807], ["P", "2h", 0.5, 0.5, 0.1349]], "relaxed_in": "r²SCAN", "starting_structure": "a guess, made by putting other elements into another crystal's structure, and relaxing or resizing it with learned potentials"}, "values": {"plasma_frequency_eV": 3.37, "rms_fermi_velocity_1e5_m_per_s": 5.18, "resistivity_times_mean_free_path_1e-16_ohm_m2": 24.9, "lowest_plasma_frequency_eV": 3.28, "highest_plasma_frequency_eV": 3.41, "resistivity_times_mean_free_path_along_best_axis_1e-16_ohm_m2": 23.5, "resistivity_times_mean_free_path_along_worst_axis_1e-16_ohm_m2": 28.4}, "ground_state": {"method": "r²SCAN", "program": "dft", "energy_above_hull_meV_per_atom": 0, "magnetic_order": "none"}, "notes_on_the_results": {"notes": ["The plasma frequency is 3.41 eV in the ab plane and 3.28 along c, with a root mean square of 3.37. On their own k-mesh, these sums have 0.26 states per eV and atom at the Fermi level.", "The resistivity times λ is 23.5 × 10⁻¹⁶ Ω m² in the ab plane and 28.4 along c, with a harmonic mean of 24.9."]}, "run_times": {"this_property": ["r²SCAN single point with band energies (9 atoms, 294 k-points, bands at 60 k-points): 15 s on 4 vCPUs (AMD EPYC).", "r²SCAN single point with band energies, 6 runs (9 atoms, 294 k-points): from 9 s (bands at 320 k-points) to 17 s (bands at 864 k-points) on 16 vCPUs (AMD EPYC), summing to 65 s.", "BoltzTraP2, band interpolation and Boltzmann transport, 4 runs (9 atoms, 7 bands): from 5 s (60 irreducible k-points) to 10 s (864 irreducible k-points) on 4 vCPUs (Intel Xeon), summing to 28 s.", "Together these used 20 vCPU-minutes."]}}